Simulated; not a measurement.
{"series": "Clusters of 2 Ti atoms", "what_changes": "the substrate", "about": "These values are gathered from the members' own records, and the series may have further members that aren't given here. A pair of members is compared in the methods that have both. The methods disagree on it if two put it in opposite orders, each by more than any stated margin, and it's otherwise too close to tell if one is within that margin. Signs are counted likewise. A percentage is null where the mean size is within the margin. Agreement between methods doesn't show that they're right.", "quantities": [{"quantity": "binding per atom, against lone adatoms, in eV"}, {"quantity": "energy per atom over the bulk metal, in eV"}, {"quantity": "heaped less flat, for the whole cluster (positive if flat is lower), in eV", "methods_and_checks": ["Slab DFT in our DFT code, on the lowest flat and heaped clusters that a search with learned potentials and DFT found. Each semilocal method relaxed those, and any hybrid's or VASP's values are single points. A positive binding is a gain. One that breaks or much stretches a bond of the slab counts as reacted, and is used only where no other was found, or where most clusters react. A cluster is heaped if an atom sits on top of others, or stands over 1.2 Å above one and clearly further from the slab, so an upright one counts. Any other is called flat, and can be tilted, puckered or even three-dimensional. Either may be a saddle. This method missed our own marks against measurements. In r²SCAN+rVV10, dimers' binding on metals had a median error of 47% (0.09 eV; always guessing the measured median gives 34%), too strong in 6 of 14, with the right sign in 10 of 11 changes over 0.1 eV. Lone atoms' binding, nearly all on metals, had a median error of 26% (0.53 eV; always guessing the measured median gives 15%), too strong in 21 of 26, with the right sign in 48 of 62 changes over 0.1 eV. Whether the flat cluster of six is the lower gave the observed wetting in 50 of 59 pairs, and wrongly said 'wets' in 9 and 'does not wet' in 0, while guessing that metals alone are wetted gets 50. No nitride, silica or passivated face was among these. The search can miss a form's lowest cluster, and the slab, its mesh or a sheet's cell can be too small. A search of twice the effort from another seed, on 25 random pairs whose surface mostly stays intact, ended over 0.1 eV lower for 8 of 129 structures and as much higher for 1 (by at most 1.2 eV, or 11% of that one's binding against free atoms). It found 6 forms that the first hadn't, and missed 3. With a denser mesh (and a metal one layer thicker) or a wider sheet, the binding per atom of 12 clusters of four against free atoms moved by at most 0.09 eV (2%). Heaped less flat moved by at most 0.11 eV (10% of its mean size), but for one case whose new search missed the lowest heap, by 2.0 eV."], "members": [{"member": "TiN(111), with a full layer of O in the places of the next N", "r²SCAN+rVV10": 2.94, "RPBE": 2.63, "PBEsol": 3.67}, {"member": "bare α-Al₂O₃(0001)", "r²SCAN+rVV10": 2.06, "PBEsol": 1.69, "HSE06+D3(BJ)": 2.07}, {"member": "graphene", "note": "Its own record lists doubts.", "r²SCAN+rVV10": 1.18, "PBEsol": 1.77, "rev-vdW-DF2": 1.32}, {"member": "monolayer 1T-HfS₂", "note": "Its own record lists doubts.", "r²SCAN+rVV10": 2.57, "rev-vdW-DF2": 2.79, "HSE06+D3(BJ)": 2.86}, {"member": "monolayer MoS₂", "note": "A reacted structure lies 2.6 eV lower in r²SCAN+rVV10. In PBEsol and rev-vdW-DF2 its lone adatom is another, from a wider search. Its own record lists doubts.", "r²SCAN+rVV10": 1.96, "PBEsol": 2.39, "rev-vdW-DF2": 1.96, "HSE06+D3(BJ)": 1.95}, {"member": "monolayer WSe₂", "note": "Its own record lists doubts.", "PBEsol": 1.21, "rev-vdW-DF2": 0.77, "HSE06+D3(BJ)": 0.85}, {"member": "monolayer h-BN", "r²SCAN+rVV10": 0.47, "PBEsol": 1.17, "rev-vdW-DF2": 1.03, "HSE06+D3(BJ)": 0.24}, {"member": "α-cristobalite SiO₂(101) with 2.4 OSiMe₃ and 2.4 OH per nm²", "note": "A reacted structure lies 4.6 eV lower in r²SCAN+rVV10. Its own record lists doubts.", "r²SCAN+rVV10": 0.92, "rev-vdW-DF2": 0.77, "HSE06+D3(BJ)": 1.0}, {"member": "α-cristobalite SiO₂(101) with 4.9 F per nm²", "note": "Its flat form's atoms differ in height by 1.0 Å, so that form isn't a level layer. A reacted structure lies 1.4 eV lower in r²SCAN+rVV10. Its own record lists doubts.", "r²SCAN+rVV10": 1.67, "HSE06+D3(BJ)": 1.65}, {"member": "β-Si₃N₄(10-10) with 4.5 NH₂ and 4.5 NH per nm²", "note": "Its flat form's atoms differ in height by 1.3 Å, so that form isn't a level layer. A reacted structure lies 2.3 eV lower in r²SCAN+rVV10. Its own record lists doubts.", "r²SCAN+rVV10": 0.14, "PBEsol": 1.55, "rev-vdW-DF2": 0.66, "HSE06+D3(BJ)": -0.23}]}]}